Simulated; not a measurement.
{"series": "Thermal ALD on Ru(0001) with Si2H6", "what_changes": "the metal's precursor", "about": "These values are gathered from the members' own records, and the series may have further members that aren't given here. A pair of members is compared in the methods that have both. The methods disagree on it if two put it in opposite orders, each by more than any stated margin, and it's otherwise too close to tell if one is within that margin. Signs are counted likewise. A percentage is null where the mean size is within the margin. Agreement between methods doesn't show that they're right.", "quantities": [{"quantity": "the lowest temperature at which the film grows, limited or not, in K", "methods_and_checks": ["Our own mean-field simulations of thermal ALD on one face of the film, every 25 °C from 50 to 650 °C, with rate constants from plane-wave DFT: rev-vdW-DF2's structures and vibrations, and each functional's single points. Doses are 10 Pa of the precursor for 2 s and 100 Pa of each co-reactant for 10 s. optB88-vdW is close kin to rev-vdW-DF2, and RPBE has no dispersion, which can give a molecule a false barrier to landing. The model has only the film's own surface and buries free carbon only where a quantity says so, so it can miss the decomposition that ends a real window. It assumes that by-products never return, so that an uphill cycle can run, that a dose of Si or B limits itself, and that just one layer of a compound film can react in a cycle, and mixes freely. It also assumes that H and a co-reactant's own species don't crowd the precursor's, though in DFT's layers they do. Many windows rest on that, so a note gives rev-vdW-DF2's value with shared crowding where it differs. Each cycle has its own list of steps, whose choice can change a carbon-bearing precursor's growth hundreds of times, and decide whether there is any. A full layer can jam, since a step's products need their whole size in it, which can give a false lack of growth. Growth can be very sensitive to those sizes: making one residue 7% smaller cut one cycle's a hundredfold, and giving fragments that differ only in H their own sizes, in place of one, moved some onsets by over 200 K, in several functionals alike. Growth counts as the film's where it's near its composition, the precursor doesn't go on depositing with its residues, and no one foreign solid stays favoured, with over one atom a nm² of its foreign elements on the face, through all the doses (in unlimited growth, the precursor's) of the last cycle, or of most of the last ones where they swing. One usually is after some dose, so a real film may be impure. Growth doesn't count as self-limited where a longer dose of the precursor, or of a co-reactant with Al or Zn, was found to raise the deposit steeply, to several layers. All four functionals put every checked deposition from a halide, a carbonyl or RuO4 too far uphill, by about half of its enthalpy's mean size, so a lack of growth, or etching, may be false even where they agree. This model missed our pass mark against published processes (70% of each outcome right, and temperatures within 50 K, better than guessing their median and 75% in order). So did an earlier version, whose cases guided its changes. It ran at its own doses, on flat faces, and is fitted to no case, but wasn't built blind to any. Growth counted, self-limited or not, at any temperature that the paper tried, unless one foreign solid stayed favoured. The figures are rev-vdW-DF2's. Its new cases are too few for a pass. Of 6 processes that grew the metal, it grew it in 3, but all of those are just old cases with one more dose. In 6 that grew an oxide or a nitride, it grew no metal, but nothing else either. For 7 precursors, its temperatures of decomposition were a mean 219 K from the published ones (42% of the absolute temperature; +162 K with its sign), or 120 K (23%; +40 K) if their carbon can become graphite, against 85 K for guessing their median. Many of the published ones are only upper bounds, and one is disputed. On the old cases, which are no test of the changes, it grew the metal in 19 of the 24 that did (RPBE in 4, and rev-vdW-DF2 in 2 if every adsorbate crowds every other), and wrongly in 3 of the 11 that didn't. It was off by 78 K (16%; +58 K) in 18 lowest reported temperatures of growth, against 47 K for guessing, and by 267 K (50%; +255 K) in 8 of decomposition, or 126 K (24%; +37 K) with graphite, against 86 K. Temperatures outside 50 to 650 °C count as those ends, and without graphite 9 of the 15 precursors didn't decompose below 650 °C. Most of the processes that grew the metal burn the ligands of Ru, Rh or Ir, and none confirms the model's growth from a chloride, or of a silicide or an aluminide. The model also missed our pass mark on published processes for Co, Cu, Ni, Pt, W and four nitrides, with no silicide or aluminide among them. They were listed beforehand, but the model was then changed after runs on closely related cycles, and a few weren't calculated. In rev-vdW-DF2 it grew the metal in 13 of 15 that did (7 if every adsorbate crowds every other, and 4 in RPBE), though two of those were only a Cu precursor's own decomposition. The count stayed at 13 until more of nitrogen's steps were added, which made it 14, but that came after these results had been seen, so the gain is no test. It grew the metal in just 2 of 12 more that had been set aside as poorer tests. It grew a conducting nitride in 2 of 10 that did, and only from 450 °C. Of 28 that gave an oxide, another nitride or nothing, it wrongly grew the conductor in 11 (4 with that crowding), and nothing in 14. With O₂ or O₃ as the only co-reactant, all 12 processes of Co, Cu, Ni and W really gave oxides, but it gave the metal in 7. It was off by a mean 122 K (23% of the absolute temperature; +89 K with its sign) in 11 lowest reported temperatures of growth, most of all on the nitrides, against 79 K for guessing their median. In 11 temperatures of decomposition, many only bounds and none on Cu or Ni, it was off by 264 K (51%; +264 K), or 135 K (26%; +84 K) with graphite, against 66 K. Those figures count as 650 °C the 2 that didn't grow below that, and the 7 that didn't decompose (1 with graphite)."], "members": [{"member": "Ru(Me-amd)2(CO)2", "note": "None up to 923 K in rev-vdW-DF2, r²SCAN+rVV10, optB88-vdW and RPBE. As the precursor lands, a ligand already lets go of much of its hold on the metal, so its binding includes that, and its first barriers aren't those of the whole molecule. Whether a search finds such a form is partly chance, and can make similar precursors' binding differ by over 2 eV. The precursor's carbon has no sink in the model's main runs, so any that stays shuts the face, and limits the growth by assumption. A lack of deposition by the precursor alone, or a window's upper end, is therefore no sign that it's stable. In the other limit, if its carbon can also become graphite with no barrier, which may be too easy, the precursor alone first goes on depositing at 175 °C in rev-vdW-DF2. Only bare C atoms and chains become graphite, so any other fragments can jam the face, and delay that by over 100 K."}, {"member": "Ru(acac)2(CO)2", "note": "None up to 923 K in rev-vdW-DF2, r²SCAN+rVV10, optB88-vdW and RPBE. The precursor's carbon has no sink in the model's main runs, so any that stays shuts the face, and limits the growth by assumption. A lack of deposition by the precursor alone, or a window's upper end, is therefore no sign that it's stable. In the other limit, if its carbon can also become graphite with no barrier, which may be too easy, the precursor alone first goes on depositing at 175 °C in rev-vdW-DF2. Only bare C atoms and chains become graphite, so any other fragments can jam the face, and delay that by over 100 K."}, {"member": "Ru(acac)3", "note": "None up to 923 K in rev-vdW-DF2, r²SCAN+rVV10, optB88-vdW and RPBE. The precursor's carbon has no sink in the model's main runs, so any that stays shuts the face, and limits the growth by assumption. A lack of deposition by the precursor alone, or a window's upper end, is therefore no sign that it's stable. In the other limit, if its carbon can also become graphite with no barrier, which may be too easy, the precursor alone first goes on depositing at 175 °C in rev-vdW-DF2. Only bare C atoms and chains become graphite, so any other fragments can jam the face, and delay that by over 100 K."}, {"member": "Ru(hfac)2(CO)2", "note": "None up to 923 K in rev-vdW-DF2, r²SCAN+rVV10, optB88-vdW and RPBE. The precursor's carbon has no sink in the model's main runs, so any that stays shuts the face, and limits the growth by assumption. A lack of deposition by the precursor alone, or a window's upper end, is therefore no sign that it's stable. In the other limit, if its carbon can also become graphite with no barrier, which may be too easy, the precursor alone still stops up to 650 °C in rev-vdW-DF2. Other residues, or fragments that don't reach bare C, can still shut the face, so that is no sign of stability either."}, {"member": "RuCl4", "note": "Perhaps lower in RPBE. With shared crowding, 723 K. How much of it would form wasn't calculated. The model keeps such atoms on top, for another dose to remove, so a real film may be less pure, or that solid. RuCl3 (which is assumed to be as volatile as RuI3) leaves as fast as its vapour pressure in the model allows at 400 to 575 °C in rev-vdW-DF2; 350 to 600 °C in r²SCAN+rVV10; 425 to 625 °C in optB88-vdW. That rate is an upper bound, and the pressure can be several powers of ten off, so any etching, onset or end of growth there is unsure. Each functional takes free RuCl4 at its own lowest spin, with 0 unpaired electrons in rev-vdW-DF2, but 4 in r²SCAN+rVV10. On the face they all began from rev-vdW-DF2's spin, so one that favours another may bind it too weakly, by up to several tenths of an eV.", "rev-vdW-DF2": 498.0, "r²SCAN+rVV10": 573.0, "optB88-vdW": 473.0, "RPBE": 323.0}, {"member": "RuF5", "note": "With shared crowding, none. How much of it would form wasn't calculated. The model keeps such atoms on top, for another dose to remove, so a real film may be less pure, or that solid. That rate is an upper bound, and the pressure can be several powers of ten off, so any etching, onset or end of growth there is unsure."}, {"member": "RuO4", "note": "None up to 923 K in rev-vdW-DF2, r²SCAN+rVV10, optB88-vdW and RPBE. The cycles already deposit from 873 K in rev-vdW-DF2 (solid SiO2), and only the favouring of that solid keeps this from counting. How much of it would form wasn't calculated. RuO3 or SiO leaves as fast as its vapour pressure in the model allows at 425 to 650 °C in rev-vdW-DF2; 625 to 650 °C in r²SCAN+rVV10; 450 to 650 °C in optB88-vdW; 425 to 550 °C in RPBE. That rate is an upper bound, and the pressure can be several powers of ten off, so any etching, onset or end of growth there is unsure. Up to 400 °C the film is etched as RuO3 in only some functionals (375 to 400 °C in RPBE), so that may be their error. At 375 °C that gas's vapour pressure is about 1e-7 Pa in rev-vdW-DF2, 1e-12 Pa in r²SCAN+rVV10, 1e-7 Pa in optB88-vdW and 1e4 Pa in RPBE."}, {"member": "RuOF4", "note": "With shared crowding, none. How much of it would form wasn't calculated. RuF4 (which is assumed to be as volatile as RhF4) or RuOF3 (which is assumed to be as volatile as MoOF3) or SiO leaves as fast as its vapour pressure in the model allows at 100 and 550 °C in rev-vdW-DF2; 175 to 200 °C in r²SCAN+rVV10; 175 and 550 to 600 °C in optB88-vdW; 425 to 450 °C in RPBE. That rate is an upper bound, and the pressure can be several powers of ten off, so any etching, onset or end of growth there is unsure. ", "rev-vdW-DF2": 723.0, "optB88-vdW": 748.0, "RPBE": 598.0}, {"member": "[RuCl2(CO)3]2", "note": "With shared crowding, none. The cycles already deposit from 323 K in rev-vdW-DF2 (solid Ru2Si3), 348 K in r²SCAN+rVV10 (solid Ru2Si3), 323 K in optB88-vdW (solid Ru2Si3) and 323 K in RPBE (solid RuSi), and only the favouring of that solid keeps this from counting. How much of it would form wasn't calculated. The model keeps such atoms on top, for another dose to remove, so a real film may be less pure, or that solid. The precursor's carbon has no sink in the model's main runs, so any that stays shuts the face, and limits the growth by assumption. A lack of deposition by the precursor alone, or a window's upper end, is therefore no sign that it's stable. In the other limit, if its carbon can also become graphite with no barrier, which may be too easy, the precursor alone first goes on depositing at 300 °C in rev-vdW-DF2. Only bare C atoms and chains become graphite, so any other fragments can jam the face, and delay that by over 100 K. RuCl3 (which is assumed to be as volatile as RuI3) leaves as fast as its vapour pressure in the model allows at 425 to 475 °C in rev-vdW-DF2; 375 to 550 °C in r²SCAN+rVV10; 425 to 525 °C in optB88-vdW. That rate is an upper bound, and the pressure can be several powers of ten off, so any etching, onset or end of growth there is unsure.", "optB88-vdW": 398.0}]}, {"quantity": "the lowest temperature at which the precursor by itself goes on depositing its metal, or a carbide, nitride, oxide or phosphide of it, in K", "methods_and_checks": ["Our own mean-field simulations of thermal ALD on one face of the film, every 25 °C from 50 to 650 °C, with rate constants from plane-wave DFT: rev-vdW-DF2's structures and vibrations, and each functional's single points. Doses are 10 Pa of the precursor for 2 s and 100 Pa of each co-reactant for 10 s. optB88-vdW is close kin to rev-vdW-DF2, and RPBE has no dispersion, which can give a molecule a false barrier to landing. The model has only the film's own surface and buries free carbon only where a quantity says so, so it can miss the decomposition that ends a real window. It assumes that by-products never return, so that an uphill cycle can run, that a dose of Si or B limits itself, and that just one layer of a compound film can react in a cycle, and mixes freely. It also assumes that H and a co-reactant's own species don't crowd the precursor's, though in DFT's layers they do. Many windows rest on that, so a note gives rev-vdW-DF2's value with shared crowding where it differs. Each cycle has its own list of steps, whose choice can change a carbon-bearing precursor's growth hundreds of times, and decide whether there is any. A full layer can jam, since a step's products need their whole size in it, which can give a false lack of growth. Growth can be very sensitive to those sizes: making one residue 7% smaller cut one cycle's a hundredfold, and giving fragments that differ only in H their own sizes, in place of one, moved some onsets by over 200 K, in several functionals alike. Growth counts as the film's where it's near its composition, the precursor doesn't go on depositing with its residues, and no one foreign solid stays favoured, with over one atom a nm² of its foreign elements on the face, through all the doses (in unlimited growth, the precursor's) of the last cycle, or of most of the last ones where they swing. One usually is after some dose, so a real film may be impure. Growth doesn't count as self-limited where a longer dose of the precursor, or of a co-reactant with Al or Zn, was found to raise the deposit steeply, to several layers. All four functionals put every checked deposition from a halide, a carbonyl or RuO4 too far uphill, by about half of its enthalpy's mean size, so a lack of growth, or etching, may be false even where they agree. This model missed our pass mark against published processes (70% of each outcome right, and temperatures within 50 K, better than guessing their median and 75% in order). So did an earlier version, whose cases guided its changes. It ran at its own doses, on flat faces, and is fitted to no case, but wasn't built blind to any. Growth counted, self-limited or not, at any temperature that the paper tried, unless one foreign solid stayed favoured. The figures are rev-vdW-DF2's. Its new cases are too few for a pass. Of 6 processes that grew the metal, it grew it in 3, but all of those are just old cases with one more dose. In 6 that grew an oxide or a nitride, it grew no metal, but nothing else either. For 7 precursors, its temperatures of decomposition were a mean 219 K from the published ones (42% of the absolute temperature; +162 K with its sign), or 120 K (23%; +40 K) if their carbon can become graphite, against 85 K for guessing their median. Many of the published ones are only upper bounds, and one is disputed. On the old cases, which are no test of the changes, it grew the metal in 19 of the 24 that did (RPBE in 4, and rev-vdW-DF2 in 2 if every adsorbate crowds every other), and wrongly in 3 of the 11 that didn't. It was off by 78 K (16%; +58 K) in 18 lowest reported temperatures of growth, against 47 K for guessing, and by 267 K (50%; +255 K) in 8 of decomposition, or 126 K (24%; +37 K) with graphite, against 86 K. Temperatures outside 50 to 650 °C count as those ends, and without graphite 9 of the 15 precursors didn't decompose below 650 °C. Most of the processes that grew the metal burn the ligands of Ru, Rh or Ir, and none confirms the model's growth from a chloride, or of a silicide or an aluminide. The model also missed our pass mark on published processes for Co, Cu, Ni, Pt, W and four nitrides, with no silicide or aluminide among them. They were listed beforehand, but the model was then changed after runs on closely related cycles, and a few weren't calculated. In rev-vdW-DF2 it grew the metal in 13 of 15 that did (7 if every adsorbate crowds every other, and 4 in RPBE), though two of those were only a Cu precursor's own decomposition. The count stayed at 13 until more of nitrogen's steps were added, which made it 14, but that came after these results had been seen, so the gain is no test. It grew the metal in just 2 of 12 more that had been set aside as poorer tests. It grew a conducting nitride in 2 of 10 that did, and only from 450 °C. Of 28 that gave an oxide, another nitride or nothing, it wrongly grew the conductor in 11 (4 with that crowding), and nothing in 14. With O₂ or O₃ as the only co-reactant, all 12 processes of Co, Cu, Ni and W really gave oxides, but it gave the metal in 7. It was off by a mean 122 K (23% of the absolute temperature; +89 K with its sign) in 11 lowest reported temperatures of growth, most of all on the nitrides, against 79 K for guessing their median. In 11 temperatures of decomposition, many only bounds and none on Cu or Ni, it was off by 264 K (51%; +264 K), or 135 K (26%; +84 K) with graphite, against 66 K. Those figures count as 650 °C the 2 that didn't grow below that, and the 7 that didn't decompose (1 with graphite)."], "members": [{"member": "Ru(Me-amd)2(CO)2", "note": "No temperature can be given in rev-vdW-DF2, r²SCAN+rVV10, optB88-vdW and RPBE. As the precursor lands, a ligand already lets go of much of its hold on the metal, so its binding includes that, and its first barriers aren't those of the whole molecule. Whether a search finds such a form is partly chance, and can make similar precursors' binding differ by over 2 eV. The precursor's carbon has no sink in the model's main runs, so any that stays shuts the face, and limits the growth by assumption. A lack of deposition by the precursor alone, or a window's upper end, is therefore no sign that it's stable. In the other limit, if its carbon can also become graphite with no barrier, which may be too easy, the precursor alone first goes on depositing at 175 °C in rev-vdW-DF2. Only bare C atoms and chains become graphite, so any other fragments can jam the face, and delay that by over 100 K."}, {"member": "Ru(acac)2(CO)2", "note": "No temperature can be given in rev-vdW-DF2, r²SCAN+rVV10, optB88-vdW and RPBE. The precursor's carbon has no sink in the model's main runs, so any that stays shuts the face, and limits the growth by assumption. A lack of deposition by the precursor alone, or a window's upper end, is therefore no sign that it's stable. In the other limit, if its carbon can also become graphite with no barrier, which may be too easy, the precursor alone first goes on depositing at 175 °C in rev-vdW-DF2. Only bare C atoms and chains become graphite, so any other fragments can jam the face, and delay that by over 100 K."}, {"member": "Ru(acac)3", "note": "No temperature can be given in rev-vdW-DF2, r²SCAN+rVV10, optB88-vdW and RPBE. The precursor's carbon has no sink in the model's main runs, so any that stays shuts the face, and limits the growth by assumption. A lack of deposition by the precursor alone, or a window's upper end, is therefore no sign that it's stable. In the other limit, if its carbon can also become graphite with no barrier, which may be too easy, the precursor alone first goes on depositing at 175 °C in rev-vdW-DF2. Only bare C atoms and chains become graphite, so any other fragments can jam the face, and delay that by over 100 K."}, {"member": "Ru(hfac)2(CO)2", "note": "No temperature can be given in rev-vdW-DF2, r²SCAN+rVV10, optB88-vdW and RPBE. The precursor's carbon has no sink in the model's main runs, so any that stays shuts the face, and limits the growth by assumption. A lack of deposition by the precursor alone, or a window's upper end, is therefore no sign that it's stable. In the other limit, if its carbon can also become graphite with no barrier, which may be too easy, the precursor alone still stops up to 650 °C in rev-vdW-DF2. Other residues, or fragments that don't reach bare C, can still shut the face, so that is no sign of stability either."}, {"member": "RuCl4", "note": "RuCl3 (which is assumed to be as volatile as RuI3) leaves as fast as its vapour pressure in the model allows at 400 to 575 °C in rev-vdW-DF2; 350 to 600 °C in r²SCAN+rVV10; 425 to 625 °C in optB88-vdW. That rate is an upper bound, and the pressure can be several powers of ten off, so any etching, onset or end of growth there is unsure. Each functional takes free RuCl4 at its own lowest spin, with 0 unpaired electrons in rev-vdW-DF2, but 4 in r²SCAN+rVV10. On the face they all began from rev-vdW-DF2's spin, so one that favours another may bind it too weakly, by up to several tenths of an eV.", "rev-vdW-DF2": 498.0, "r²SCAN+rVV10": 573.0, "optB88-vdW": 498.0, "RPBE": 698.0}, {"member": "RuF5", "note": "None up to 923 K in rev-vdW-DF2, r²SCAN+rVV10, optB88-vdW and RPBE. RuF4 (which is assumed to be as volatile as RhF4) leaves as fast as its vapour pressure in the model allows at 150 °C in optB88-vdW. That rate is an upper bound, and the pressure can be several powers of ten off, so any etching, onset or end of growth there is unsure."}, {"member": "RuO4", "note": "None up to 923 K in rev-vdW-DF2 and RPBE. RuO3 leaves as fast as its vapour pressure in the model allows at 425 to 650 °C in rev-vdW-DF2; 625 to 650 °C in r²SCAN+rVV10; 450 to 650 °C in optB88-vdW. That rate is an upper bound, and the pressure can be several powers of ten off, so any etching, onset or end of growth there is unsure.", "optB88-vdW": 898.0}, {"member": "RuOF4", "note": "None up to 923 K in rev-vdW-DF2, r²SCAN+rVV10, optB88-vdW and RPBE. RuF4 (which is assumed to be as volatile as RhF4) leaves as fast as its vapour pressure in the model allows at 100 °C in rev-vdW-DF2; 175 °C in r²SCAN+rVV10. That rate is an upper bound, and the pressure can be several powers of ten off, so any etching, onset or end of growth there is unsure."}, {"member": "[RuCl2(CO)3]2", "note": "The precursor's carbon has no sink in the model's main runs, so any that stays shuts the face, and limits the growth by assumption. A lack of deposition by the precursor alone, or a window's upper end, is therefore no sign that it's stable. In the other limit, if its carbon can also become graphite with no barrier, which may be too easy, the precursor alone first goes on depositing at 300 °C in rev-vdW-DF2. Only bare C atoms and chains become graphite, so any other fragments can jam the face, and delay that by over 100 K. RuCl3 (which is assumed to be as volatile as RuI3) leaves as fast as its vapour pressure in the model allows at 425 to 475 °C in rev-vdW-DF2; 375 to 550 °C in r²SCAN+rVV10; 425 to 525 °C in optB88-vdW. That rate is an upper bound, and the pressure can be several powers of ten off, so any etching, onset or end of growth there is unsure.", "rev-vdW-DF2": 573.0, "r²SCAN+rVV10": 623.0, "optB88-vdW": 598.0, "RPBE": 623.0}]}, {"quantity": "the lowest temperature at which one dose of the precursor by itself leaves a C atom a nm² in broken ligands, in K", "methods_and_checks": ["Our own mean-field simulations of thermal ALD on one face of the film, every 25 °C from 50 to 650 °C, with rate constants from plane-wave DFT: rev-vdW-DF2's structures and vibrations, and each functional's single points. Doses are 10 Pa of the precursor for 2 s and 100 Pa of each co-reactant for 10 s. optB88-vdW is close kin to rev-vdW-DF2, and RPBE has no dispersion, which can give a molecule a false barrier to landing. The model has only the film's own surface and buries free carbon only where a quantity says so, so it can miss the decomposition that ends a real window. It assumes that by-products never return, so that an uphill cycle can run, that a dose of Si or B limits itself, and that just one layer of a compound film can react in a cycle, and mixes freely. It also assumes that H and a co-reactant's own species don't crowd the precursor's, though in DFT's layers they do. Many windows rest on that, so a note gives rev-vdW-DF2's value with shared crowding where it differs. Each cycle has its own list of steps, whose choice can change a carbon-bearing precursor's growth hundreds of times, and decide whether there is any. A full layer can jam, since a step's products need their whole size in it, which can give a false lack of growth. Growth can be very sensitive to those sizes: making one residue 7% smaller cut one cycle's a hundredfold, and giving fragments that differ only in H their own sizes, in place of one, moved some onsets by over 200 K, in several functionals alike. Growth counts as the film's where it's near its composition, the precursor doesn't go on depositing with its residues, and no one foreign solid stays favoured, with over one atom a nm² of its foreign elements on the face, through all the doses (in unlimited growth, the precursor's) of the last cycle, or of most of the last ones where they swing. One usually is after some dose, so a real film may be impure. Growth doesn't count as self-limited where a longer dose of the precursor, or of a co-reactant with Al or Zn, was found to raise the deposit steeply, to several layers. All four functionals put every checked deposition from a halide, a carbonyl or RuO4 too far uphill, by about half of its enthalpy's mean size, so a lack of growth, or etching, may be false even where they agree. This model missed our pass mark against published processes (70% of each outcome right, and temperatures within 50 K, better than guessing their median and 75% in order). So did an earlier version, whose cases guided its changes. It ran at its own doses, on flat faces, and is fitted to no case, but wasn't built blind to any. Growth counted, self-limited or not, at any temperature that the paper tried, unless one foreign solid stayed favoured. The figures are rev-vdW-DF2's. Its new cases are too few for a pass. Of 6 processes that grew the metal, it grew it in 3, but all of those are just old cases with one more dose. In 6 that grew an oxide or a nitride, it grew no metal, but nothing else either. For 7 precursors, its temperatures of decomposition were a mean 219 K from the published ones (42% of the absolute temperature; +162 K with its sign), or 120 K (23%; +40 K) if their carbon can become graphite, against 85 K for guessing their median. Many of the published ones are only upper bounds, and one is disputed. On the old cases, which are no test of the changes, it grew the metal in 19 of the 24 that did (RPBE in 4, and rev-vdW-DF2 in 2 if every adsorbate crowds every other), and wrongly in 3 of the 11 that didn't. It was off by 78 K (16%; +58 K) in 18 lowest reported temperatures of growth, against 47 K for guessing, and by 267 K (50%; +255 K) in 8 of decomposition, or 126 K (24%; +37 K) with graphite, against 86 K. Temperatures outside 50 to 650 °C count as those ends, and without graphite 9 of the 15 precursors didn't decompose below 650 °C. Most of the processes that grew the metal burn the ligands of Ru, Rh or Ir, and none confirms the model's growth from a chloride, or of a silicide or an aluminide. The model also missed our pass mark on published processes for Co, Cu, Ni, Pt, W and four nitrides, with no silicide or aluminide among them. They were listed beforehand, but the model was then changed after runs on closely related cycles, and a few weren't calculated. In rev-vdW-DF2 it grew the metal in 13 of 15 that did (7 if every adsorbate crowds every other, and 4 in RPBE), though two of those were only a Cu precursor's own decomposition. The count stayed at 13 until more of nitrogen's steps were added, which made it 14, but that came after these results had been seen, so the gain is no test. It grew the metal in just 2 of 12 more that had been set aside as poorer tests. It grew a conducting nitride in 2 of 10 that did, and only from 450 °C. Of 28 that gave an oxide, another nitride or nothing, it wrongly grew the conductor in 11 (4 with that crowding), and nothing in 14. With O₂ or O₃ as the only co-reactant, all 12 processes of Co, Cu, Ni and W really gave oxides, but it gave the metal in 7. It was off by a mean 122 K (23% of the absolute temperature; +89 K with its sign) in 11 lowest reported temperatures of growth, most of all on the nitrides, against 79 K for guessing their median. In 11 temperatures of decomposition, many only bounds and none on Cu or Ni, it was off by 264 K (51%; +264 K), or 135 K (26%; +84 K) with graphite, against 66 K. Those figures count as 650 °C the 2 that didn't grow below that, and the 7 that didn't decompose (1 with graphite)."], "members": [{"member": "Ru(Me-amd)2(CO)2", "note": "Perhaps lower in rev-vdW-DF2, r²SCAN+rVV10, optB88-vdW and RPBE. As the precursor lands, a ligand already lets go of much of its hold on the metal, so its binding includes that, and its first barriers aren't those of the whole molecule. Whether a search finds such a form is partly chance, and can make similar precursors' binding differ by over 2 eV. The precursor's carbon has no sink in the model's main runs, so any that stays shuts the face, and limits the growth by assumption. A lack of deposition by the precursor alone, or a window's upper end, is therefore no sign that it's stable. In the other limit, if its carbon can also become graphite with no barrier, which may be too easy, the precursor alone first goes on depositing at 175 °C in rev-vdW-DF2. Only bare C atoms and chains become graphite, so any other fragments can jam the face, and delay that by over 100 K.", "rev-vdW-DF2": 323.0, "r²SCAN+rVV10": 323.0, "optB88-vdW": 323.0, "RPBE": 323.0}, {"member": "Ru(acac)2(CO)2", "note": "None up to 923 K in RPBE. Perhaps lower in rev-vdW-DF2, r²SCAN+rVV10 and optB88-vdW. The precursor's carbon has no sink in the model's main runs, so any that stays shuts the face, and limits the growth by assumption. A lack of deposition by the precursor alone, or a window's upper end, is therefore no sign that it's stable. In the other limit, if its carbon can also become graphite with no barrier, which may be too easy, the precursor alone first goes on depositing at 175 °C in rev-vdW-DF2. Only bare C atoms and chains become graphite, so any other fragments can jam the face, and delay that by over 100 K.", "rev-vdW-DF2": 323.0, "r²SCAN+rVV10": 323.0, "optB88-vdW": 323.0}, {"member": "Ru(acac)3", "note": "None up to 923 K in RPBE. Perhaps lower in rev-vdW-DF2, r²SCAN+rVV10 and optB88-vdW. The precursor's carbon has no sink in the model's main runs, so any that stays shuts the face, and limits the growth by assumption. A lack of deposition by the precursor alone, or a window's upper end, is therefore no sign that it's stable. In the other limit, if its carbon can also become graphite with no barrier, which may be too easy, the precursor alone first goes on depositing at 175 °C in rev-vdW-DF2. Only bare C atoms and chains become graphite, so any other fragments can jam the face, and delay that by over 100 K.", "rev-vdW-DF2": 323.0, "r²SCAN+rVV10": 323.0, "optB88-vdW": 323.0}, {"member": "Ru(hfac)2(CO)2", "note": "None up to 923 K in RPBE. Perhaps lower in optB88-vdW. The precursor's carbon has no sink in the model's main runs, so any that stays shuts the face, and limits the growth by assumption. A lack of deposition by the precursor alone, or a window's upper end, is therefore no sign that it's stable. In the other limit, if its carbon can also become graphite with no barrier, which may be too easy, the precursor alone still stops up to 650 °C in rev-vdW-DF2. Other residues, or fragments that don't reach bare C, can still shut the face, so that is no sign of stability either.", "rev-vdW-DF2": 348.0, "optB88-vdW": 323.0}, {"member": "[RuCl2(CO)3]2", "note": "None up to 923 K in rev-vdW-DF2, r²SCAN+rVV10, optB88-vdW and RPBE. The precursor's carbon has no sink in the model's main runs, so any that stays shuts the face, and limits the growth by assumption. A lack of deposition by the precursor alone, or a window's upper end, is therefore no sign that it's stable. In the other limit, if its carbon can also become graphite with no barrier, which may be too easy, the precursor alone first goes on depositing at 300 °C in rev-vdW-DF2. Only bare C atoms and chains become graphite, so any other fragments can jam the face, and delay that by over 100 K. RuCl3 (which is assumed to be as volatile as RuI3) leaves as fast as its vapour pressure in the model allows at 425 to 475 °C in rev-vdW-DF2; 375 to 550 °C in r²SCAN+rVV10; 425 to 525 °C in optB88-vdW. That rate is an upper bound, and the pressure can be several powers of ten off, so any etching, onset or end of growth there is unsure."}]}, {"quantity": "the lowest temperature at which the precursor by itself goes on depositing if its carbon can also become graphite with no barrier, in K", "methods_and_checks": ["Our own mean-field simulations of thermal ALD on one face of the film, every 25 °C from 50 to 650 °C, with rate constants from plane-wave DFT: rev-vdW-DF2's structures and vibrations, and each functional's single points. Doses are 10 Pa of the precursor for 2 s and 100 Pa of each co-reactant for 10 s. optB88-vdW is close kin to rev-vdW-DF2, and RPBE has no dispersion, which can give a molecule a false barrier to landing. The model has only the film's own surface and buries free carbon only where a quantity says so, so it can miss the decomposition that ends a real window. It assumes that by-products never return, so that an uphill cycle can run, that a dose of Si or B limits itself, and that just one layer of a compound film can react in a cycle, and mixes freely. It also assumes that H and a co-reactant's own species don't crowd the precursor's, though in DFT's layers they do. Many windows rest on that, so a note gives rev-vdW-DF2's value with shared crowding where it differs. Each cycle has its own list of steps, whose choice can change a carbon-bearing precursor's growth hundreds of times, and decide whether there is any. A full layer can jam, since a step's products need their whole size in it, which can give a false lack of growth. Growth can be very sensitive to those sizes: making one residue 7% smaller cut one cycle's a hundredfold, and giving fragments that differ only in H their own sizes, in place of one, moved some onsets by over 200 K, in several functionals alike. Growth counts as the film's where it's near its composition, the precursor doesn't go on depositing with its residues, and no one foreign solid stays favoured, with over one atom a nm² of its foreign elements on the face, through all the doses (in unlimited growth, the precursor's) of the last cycle, or of most of the last ones where they swing. One usually is after some dose, so a real film may be impure. Growth doesn't count as self-limited where a longer dose of the precursor, or of a co-reactant with Al or Zn, was found to raise the deposit steeply, to several layers. All four functionals put every checked deposition from a halide, a carbonyl or RuO4 too far uphill, by about half of its enthalpy's mean size, so a lack of growth, or etching, may be false even where they agree. This model missed our pass mark against published processes (70% of each outcome right, and temperatures within 50 K, better than guessing their median and 75% in order). So did an earlier version, whose cases guided its changes. It ran at its own doses, on flat faces, and is fitted to no case, but wasn't built blind to any. Growth counted, self-limited or not, at any temperature that the paper tried, unless one foreign solid stayed favoured. The figures are rev-vdW-DF2's. Its new cases are too few for a pass. Of 6 processes that grew the metal, it grew it in 3, but all of those are just old cases with one more dose. In 6 that grew an oxide or a nitride, it grew no metal, but nothing else either. For 7 precursors, its temperatures of decomposition were a mean 219 K from the published ones (42% of the absolute temperature; +162 K with its sign), or 120 K (23%; +40 K) if their carbon can become graphite, against 85 K for guessing their median. Many of the published ones are only upper bounds, and one is disputed. On the old cases, which are no test of the changes, it grew the metal in 19 of the 24 that did (RPBE in 4, and rev-vdW-DF2 in 2 if every adsorbate crowds every other), and wrongly in 3 of the 11 that didn't. It was off by 78 K (16%; +58 K) in 18 lowest reported temperatures of growth, against 47 K for guessing, and by 267 K (50%; +255 K) in 8 of decomposition, or 126 K (24%; +37 K) with graphite, against 86 K. Temperatures outside 50 to 650 °C count as those ends, and without graphite 9 of the 15 precursors didn't decompose below 650 °C. Most of the processes that grew the metal burn the ligands of Ru, Rh or Ir, and none confirms the model's growth from a chloride, or of a silicide or an aluminide. The model also missed our pass mark on published processes for Co, Cu, Ni, Pt, W and four nitrides, with no silicide or aluminide among them. They were listed beforehand, but the model was then changed after runs on closely related cycles, and a few weren't calculated. In rev-vdW-DF2 it grew the metal in 13 of 15 that did (7 if every adsorbate crowds every other, and 4 in RPBE), though two of those were only a Cu precursor's own decomposition. The count stayed at 13 until more of nitrogen's steps were added, which made it 14, but that came after these results had been seen, so the gain is no test. It grew the metal in just 2 of 12 more that had been set aside as poorer tests. It grew a conducting nitride in 2 of 10 that did, and only from 450 °C. Of 28 that gave an oxide, another nitride or nothing, it wrongly grew the conductor in 11 (4 with that crowding), and nothing in 14. With O₂ or O₃ as the only co-reactant, all 12 processes of Co, Cu, Ni and W really gave oxides, but it gave the metal in 7. It was off by a mean 122 K (23% of the absolute temperature; +89 K with its sign) in 11 lowest reported temperatures of growth, most of all on the nitrides, against 79 K for guessing their median. In 11 temperatures of decomposition, many only bounds and none on Cu or Ni, it was off by 264 K (51%; +264 K), or 135 K (26%; +84 K) with graphite, against 66 K. Those figures count as 650 °C the 2 that didn't grow below that, and the 7 that didn't decompose (1 with graphite)."], "members": [{"member": "Ru(Me-amd)2(CO)2", "note": "No temperature can be given in RPBE. As the precursor lands, a ligand already lets go of much of its hold on the metal, so its binding includes that, and its first barriers aren't those of the whole molecule. Whether a search finds such a form is partly chance, and can make similar precursors' binding differ by over 2 eV. The precursor's carbon has no sink in the model's main runs, so any that stays shuts the face, and limits the growth by assumption. A lack of deposition by the precursor alone, or a window's upper end, is therefore no sign that it's stable. In the other limit, if its carbon can also become graphite with no barrier, which may be too easy, the precursor alone first goes on depositing at 175 °C in rev-vdW-DF2. Only bare C atoms and chains become graphite, so any other fragments can jam the face, and delay that by over 100 K.", "r²SCAN+rVV10": 473.0}, {"member": "Ru(acac)2(CO)2", "note": "No temperature can be given in RPBE. The precursor's carbon has no sink in the model's main runs, so any that stays shuts the face, and limits the growth by assumption. A lack of deposition by the precursor alone, or a window's upper end, is therefore no sign that it's stable. In the other limit, if its carbon can also become graphite with no barrier, which may be too easy, the precursor alone first goes on depositing at 175 °C in rev-vdW-DF2. Only bare C atoms and chains become graphite, so any other fragments can jam the face, and delay that by over 100 K.", "r²SCAN+rVV10": 473.0}, {"member": "Ru(acac)3", "note": "No temperature can be given in RPBE. The precursor's carbon has no sink in the model's main runs, so any that stays shuts the face, and limits the growth by assumption. A lack of deposition by the precursor alone, or a window's upper end, is therefore no sign that it's stable. In the other limit, if its carbon can also become graphite with no barrier, which may be too easy, the precursor alone first goes on depositing at 175 °C in rev-vdW-DF2. Only bare C atoms and chains become graphite, so any other fragments can jam the face, and delay that by over 100 K.", "r²SCAN+rVV10": 498.0}, {"member": "Ru(hfac)2(CO)2", "note": "No temperature can be given in rev-vdW-DF2, r²SCAN+rVV10, optB88-vdW and RPBE. The precursor's carbon has no sink in the model's main runs, so any that stays shuts the face, and limits the growth by assumption. A lack of deposition by the precursor alone, or a window's upper end, is therefore no sign that it's stable. In the other limit, if its carbon can also become graphite with no barrier, which may be too easy, the precursor alone still stops up to 650 °C in rev-vdW-DF2. Other residues, or fragments that don't reach bare C, can still shut the face, so that is no sign of stability either."}, {"member": "[RuCl2(CO)3]2", "note": "The precursor's carbon has no sink in the model's main runs, so any that stays shuts the face, and limits the growth by assumption. A lack of deposition by the precursor alone, or a window's upper end, is therefore no sign that it's stable. In the other limit, if its carbon can also become graphite with no barrier, which may be too easy, the precursor alone first goes on depositing at 300 °C in rev-vdW-DF2. Only bare C atoms and chains become graphite, so any other fragments can jam the face, and delay that by over 100 K. RuCl3 (which is assumed to be as volatile as RuI3) leaves as fast as its vapour pressure in the model allows at 425 to 475 °C in rev-vdW-DF2; 375 to 550 °C in r²SCAN+rVV10; 425 to 525 °C in optB88-vdW. That rate is an upper bound, and the pressure can be several powers of ten off, so any etching, onset or end of growth there is unsure.", "rev-vdW-DF2": 573.0, "r²SCAN+rVV10": 623.0, "optB88-vdW": 598.0, "RPBE": 623.0}]}, {"quantity": "the width of the film's window of self-limited growth up to 400 °C, in K (25 for each temperature in it)", "methods_and_checks": ["Our own mean-field simulations of thermal ALD on one face of the film, every 25 °C from 50 to 650 °C, with rate constants from plane-wave DFT: rev-vdW-DF2's structures and vibrations, and each functional's single points. Doses are 10 Pa of the precursor for 2 s and 100 Pa of each co-reactant for 10 s. optB88-vdW is close kin to rev-vdW-DF2, and RPBE has no dispersion, which can give a molecule a false barrier to landing. The model has only the film's own surface and buries free carbon only where a quantity says so, so it can miss the decomposition that ends a real window. It assumes that by-products never return, so that an uphill cycle can run, that a dose of Si or B limits itself, and that just one layer of a compound film can react in a cycle, and mixes freely. It also assumes that H and a co-reactant's own species don't crowd the precursor's, though in DFT's layers they do. Many windows rest on that, so a note gives rev-vdW-DF2's value with shared crowding where it differs. Each cycle has its own list of steps, whose choice can change a carbon-bearing precursor's growth hundreds of times, and decide whether there is any. A full layer can jam, since a step's products need their whole size in it, which can give a false lack of growth. Growth can be very sensitive to those sizes: making one residue 7% smaller cut one cycle's a hundredfold, and giving fragments that differ only in H their own sizes, in place of one, moved some onsets by over 200 K, in several functionals alike. Growth counts as the film's where it's near its composition, the precursor doesn't go on depositing with its residues, and no one foreign solid stays favoured, with over one atom a nm² of its foreign elements on the face, through all the doses (in unlimited growth, the precursor's) of the last cycle, or of most of the last ones where they swing. One usually is after some dose, so a real film may be impure. Growth doesn't count as self-limited where a longer dose of the precursor, or of a co-reactant with Al or Zn, was found to raise the deposit steeply, to several layers. All four functionals put every checked deposition from a halide, a carbonyl or RuO4 too far uphill, by about half of its enthalpy's mean size, so a lack of growth, or etching, may be false even where they agree. This model missed our pass mark against published processes (70% of each outcome right, and temperatures within 50 K, better than guessing their median and 75% in order). So did an earlier version, whose cases guided its changes. It ran at its own doses, on flat faces, and is fitted to no case, but wasn't built blind to any. Growth counted, self-limited or not, at any temperature that the paper tried, unless one foreign solid stayed favoured. The figures are rev-vdW-DF2's. Its new cases are too few for a pass. Of 6 processes that grew the metal, it grew it in 3, but all of those are just old cases with one more dose. In 6 that grew an oxide or a nitride, it grew no metal, but nothing else either. For 7 precursors, its temperatures of decomposition were a mean 219 K from the published ones (42% of the absolute temperature; +162 K with its sign), or 120 K (23%; +40 K) if their carbon can become graphite, against 85 K for guessing their median. Many of the published ones are only upper bounds, and one is disputed. On the old cases, which are no test of the changes, it grew the metal in 19 of the 24 that did (RPBE in 4, and rev-vdW-DF2 in 2 if every adsorbate crowds every other), and wrongly in 3 of the 11 that didn't. It was off by 78 K (16%; +58 K) in 18 lowest reported temperatures of growth, against 47 K for guessing, and by 267 K (50%; +255 K) in 8 of decomposition, or 126 K (24%; +37 K) with graphite, against 86 K. Temperatures outside 50 to 650 °C count as those ends, and without graphite 9 of the 15 precursors didn't decompose below 650 °C. Most of the processes that grew the metal burn the ligands of Ru, Rh or Ir, and none confirms the model's growth from a chloride, or of a silicide or an aluminide. The model also missed our pass mark on published processes for Co, Cu, Ni, Pt, W and four nitrides, with no silicide or aluminide among them. They were listed beforehand, but the model was then changed after runs on closely related cycles, and a few weren't calculated. In rev-vdW-DF2 it grew the metal in 13 of 15 that did (7 if every adsorbate crowds every other, and 4 in RPBE), though two of those were only a Cu precursor's own decomposition. The count stayed at 13 until more of nitrogen's steps were added, which made it 14, but that came after these results had been seen, so the gain is no test. It grew the metal in just 2 of 12 more that had been set aside as poorer tests. It grew a conducting nitride in 2 of 10 that did, and only from 450 °C. Of 28 that gave an oxide, another nitride or nothing, it wrongly grew the conductor in 11 (4 with that crowding), and nothing in 14. With O₂ or O₃ as the only co-reactant, all 12 processes of Co, Cu, Ni and W really gave oxides, but it gave the metal in 7. It was off by a mean 122 K (23% of the absolute temperature; +89 K with its sign) in 11 lowest reported temperatures of growth, most of all on the nitrides, against 79 K for guessing their median. In 11 temperatures of decomposition, many only bounds and none on Cu or Ni, it was off by 264 K (51%; +264 K), or 135 K (26%; +84 K) with graphite, against 66 K. Those figures count as 650 °C the 2 that didn't grow below that, and the 7 that didn't decompose (1 with graphite)."], "members": [{"member": "Ru(Me-amd)2(CO)2", "note": "As the precursor lands, a ligand already lets go of much of its hold on the metal, so its binding includes that, and its first barriers aren't those of the whole molecule. Whether a search finds such a form is partly chance, and can make similar precursors' binding differ by over 2 eV. The precursor's carbon has no sink in the model's main runs, so any that stays shuts the face, and limits the growth by assumption. A lack of deposition by the precursor alone, or a window's upper end, is therefore no sign that it's stable. In the other limit, if its carbon can also become graphite with no barrier, which may be too easy, the precursor alone first goes on depositing at 175 °C in rev-vdW-DF2. Only bare C atoms and chains become graphite, so any other fragments can jam the face, and delay that by over 100 K.", "rev-vdW-DF2": 0.0, "r²SCAN+rVV10": 0.0, "optB88-vdW": 0.0, "RPBE": 0.0}, {"member": "Ru(acac)2(CO)2", "note": "The precursor's carbon has no sink in the model's main runs, so any that stays shuts the face, and limits the growth by assumption. A lack of deposition by the precursor alone, or a window's upper end, is therefore no sign that it's stable. In the other limit, if its carbon can also become graphite with no barrier, which may be too easy, the precursor alone first goes on depositing at 175 °C in rev-vdW-DF2. Only bare C atoms and chains become graphite, so any other fragments can jam the face, and delay that by over 100 K.", "rev-vdW-DF2": 0.0, "r²SCAN+rVV10": 0.0, "optB88-vdW": 0.0, "RPBE": 0.0}, {"member": "Ru(acac)3", "note": "The precursor's carbon has no sink in the model's main runs, so any that stays shuts the face, and limits the growth by assumption. A lack of deposition by the precursor alone, or a window's upper end, is therefore no sign that it's stable. In the other limit, if its carbon can also become graphite with no barrier, which may be too easy, the precursor alone first goes on depositing at 175 °C in rev-vdW-DF2. Only bare C atoms and chains become graphite, so any other fragments can jam the face, and delay that by over 100 K.", "rev-vdW-DF2": 0.0, "r²SCAN+rVV10": 0.0, "optB88-vdW": 0.0, "RPBE": 0.0}, {"member": "Ru(hfac)2(CO)2", "note": "The precursor's carbon has no sink in the model's main runs, so any that stays shuts the face, and limits the growth by assumption. A lack of deposition by the precursor alone, or a window's upper end, is therefore no sign that it's stable. In the other limit, if its carbon can also become graphite with no barrier, which may be too easy, the precursor alone still stops up to 650 °C in rev-vdW-DF2. Other residues, or fragments that don't reach bare C, can still shut the face, so that is no sign of stability either.", "rev-vdW-DF2": 0.0, "r²SCAN+rVV10": 0.0, "optB88-vdW": 0.0, "RPBE": 0.0}, {"member": "RuCl4", "note": "With shared crowding, 0 K. The model keeps such atoms on top, for another dose to remove, so a real film may be less pure, or that solid. RuCl3 (which is assumed to be as volatile as RuI3) leaves as fast as its vapour pressure in the model allows at 400 to 575 °C in rev-vdW-DF2; 350 to 600 °C in r²SCAN+rVV10; 425 to 625 °C in optB88-vdW. That rate is an upper bound, and the pressure can be several powers of ten off, so any etching, onset or end of growth there is unsure. Each functional takes free RuCl4 at its own lowest spin, with 0 unpaired electrons in rev-vdW-DF2, but 4 in r²SCAN+rVV10. On the face they all began from rev-vdW-DF2's spin, so one that favours another may bind it too weakly, by up to several tenths of an eV.", "optB88-vdW": 150.0, "RPBE": 375.0}, {"member": "RuF5", "note": "With shared crowding, 0 K. The model keeps such atoms on top, for another dose to remove, so a real film may be less pure, or that solid. That rate is an upper bound, and the pressure can be several powers of ten off, so any etching, onset or end of growth there is unsure."}, {"member": "RuO4", "note": "RuO3 or SiO leaves as fast as its vapour pressure in the model allows at 425 to 650 °C in rev-vdW-DF2; 625 to 650 °C in r²SCAN+rVV10; 450 to 650 °C in optB88-vdW; 425 to 550 °C in RPBE. That rate is an upper bound, and the pressure can be several powers of ten off, so any etching, onset or end of growth there is unsure. Up to 400 °C the film is etched as RuO3 in only some functionals (375 to 400 °C in RPBE), so that may be their error. At 375 °C that gas's vapour pressure is about 1e-7 Pa in rev-vdW-DF2, 1e-12 Pa in r²SCAN+rVV10, 1e-7 Pa in optB88-vdW and 1e4 Pa in RPBE.", "rev-vdW-DF2": 0.0, "r²SCAN+rVV10": 0.0, "optB88-vdW": 0.0, "RPBE": 0.0}, {"member": "RuOF4", "note": "RuF4 (which is assumed to be as volatile as RhF4) or RuOF3 (which is assumed to be as volatile as MoOF3) or SiO leaves as fast as its vapour pressure in the model allows at 100 and 550 °C in rev-vdW-DF2; 175 to 200 °C in r²SCAN+rVV10; 175 and 550 to 600 °C in optB88-vdW; 425 to 450 °C in RPBE. That rate is an upper bound, and the pressure can be several powers of ten off, so any etching, onset or end of growth there is unsure. ", "rev-vdW-DF2": 0.0, "r²SCAN+rVV10": 0.0, "optB88-vdW": 0.0, "RPBE": 100.0}, {"member": "[RuCl2(CO)3]2", "note": "With shared crowding, 0 K. The model keeps such atoms on top, for another dose to remove, so a real film may be less pure, or that solid. The precursor's carbon has no sink in the model's main runs, so any that stays shuts the face, and limits the growth by assumption. A lack of deposition by the precursor alone, or a window's upper end, is therefore no sign that it's stable. In the other limit, if its carbon can also become graphite with no barrier, which may be too easy, the precursor alone first goes on depositing at 300 °C in rev-vdW-DF2. Only bare C atoms and chains become graphite, so any other fragments can jam the face, and delay that by over 100 K. RuCl3 (which is assumed to be as volatile as RuI3) leaves as fast as its vapour pressure in the model allows at 425 to 475 °C in rev-vdW-DF2; 375 to 550 °C in r²SCAN+rVV10; 425 to 525 °C in optB88-vdW. That rate is an upper bound, and the pressure can be several powers of ten off, so any etching, onset or end of growth there is unsure.", "r²SCAN+rVV10": 200.0}]}]}